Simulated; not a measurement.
{"material": "P-4m2 AlInP₂(100) [zincblende (110)] on P4₃2₁2 Cu₂S(100)", "family": "junctions of semiconductors and insulators", "design": {"substrate": "Cu2S", "film": "AlInP2", "fit": 1}, "method": "One abrupt interface between two stoichiometric slabs in vacuum, at 0 K, with the film strained to the substrate. Indices are on the axes of each space group's standard setting. Each crystal was relaxed beforehand in r²SCAN+rVV10 in VASP. The learned potential PET-MAD ranked its faces and endings, and with D3 chose the arrangement, and but for magnetic metals and some other magnets set the film's thinning and inner displacements and each slab's far face, which DFT holds as they are. r²SCAN+rVV10 in our DFT code (PAW, 480 eV, dipole correction) relaxed up to 6 Å on each side of the interface, and the same atoms of each slab alone, for up to three pairs of endings. The values are those of the pair with the highest work of separation less the cost of its two cuts, which is the potential's less what the bare slabs gain in DFT. Band edges are those of the unstrained bulk crystals in HSE06, plus any spin–orbit shift from r²SCAN in VASP, lined up by the atoms' potentials in each slab's middle, and followed to the interface along any field there.", "check_against_measurements": {"summary": "The valence offsets were compared with published measurements on 103 pairs, whatever face was measured, and the conduction offsets on 40, many of them derived from measured gaps. They were 0.91 and 0.93 eV off (root mean square). Half of the valence offsets were within 0.38 eV, but 19 missed by over 1 eV, and the worst by 3.9 eV. Sorted afterwards, those with a face that is said to be made neutral by a partly filled plane, or with a warning of a field, did no better than predicting no change, and those with a gap of over 6 eV were about 1.2 eV off. The work and the dipole are unchecked. About a fifth of the library was added after this comparison: most of its magnets, ordered alloys and semimetals, every crystal of over 24 atoms, and those with Pr, Nd or a noble gas.", "properties": {"valence offset": {"bar": "missed, with a mean error in a change of 0.92 eV, against a bar of 0.35 and 1.76 for predicting no change", "least_change_taken_as_resolved": "0.95 eV"}, "conduction offset": {"bar": "missed, with a mean error in a change of 0.70 eV, against a bar of 0.35 and 1.42 for predicting no change", "least_change_taken_as_resolved": "0.95 eV"}}}, "warnings": ["Under this face, AlInP₂'s ordered cell has planes with unlike shares of In and Al, where a random alloy's are alike. So its bare levels and the values belong to this ordering and ending, and needn't be the alloy's.", "AlInP₂ is a small ordered cell, which stands for a crystal whose mixed atoms are usually disordered. Its gap and band edges may differ from a random one's by a few tenths of an eV.", "Nothing tests how far the two crystals would react in time, or whether this interface could be grown. Other faces, endings or oxygen contents can give very different values."], "caution": "Some of these results are doubtful; see the notes after them.", "substrate": {"formula": "Cu2S", "space_group": "P4_32_12", "lattice_lengths_A": [3.968, 3.968, 11.116], "face": "(100)", "cells_in_the_ending": 1, "outer_planes_before_relaxing": "Cu, CuS at 0.7 Å, Cu at 2.0 Å, Cu₂S₂ at 2.6 Å (the cut goes through a plane of Cu₂S₂, and leaves it partly filled, with CuS)", "on_the_relaxed_bare_face": "each element's outermost atom lies at a depth of 0.0 Å for S and 0.9 Å for Cu", "hse06_gap_eV": 1.32, "r2scan_rvv10_gap_without_spin_orbit_coupling_eV": 0.51, "spin_orbit_coupling_included": true, "bare_ionisation_energy_eV": 5.99, "bare_electron_affinity_eV": 4.67}, "film": {"formula": "AlInP2", "space_group": "P-4m2", "lattice_lengths_A": [4.0, 4.0, 5.688], "face": "(100)", "cells_in_the_ending": 1, "outer_planes_before_relaxing": "AlP, InP at 2.0 Å", "on_the_relaxed_bare_face": "each element's outermost atom lies at a depth of 0.0 Å for P, 0.7 Å for Al and 2.2 Å for In", "note": "The lattice lengths are the unstrained crystal's, and the bare levels the strained film's.", "hse06_gap_eV": 2.19, "r2scan_rvv10_gap_without_spin_orbit_coupling_eV": 1.84, "spin_orbit_coupling_included": true, "bare_ionisation_energy_eV": 5.89, "bare_electron_affinity_eV": 3.7}, "fit": "2 cells of AlInP₂(100) on 1 of Cu₂S(100), with [010] along [010], in 44.1 Å² and 112 atoms; the film is strained by −0.8% and −2.3% in the plane and +1.3% along its normal", "values": {"valence_offset_eV": 0.02, "conduction_offset_eV": 0.89, "work_of_separation_J_per_m2": 0.88, "shortest_distance_across_A": 2.29, "interface_dipole_eV": -0.08, "alignment": "between types I and II, as the two valence edges are nearly level"}, "standard_errors": {}, "definitions": {"valence_offset_eV": "The film's valence edge less the substrate's.", "conduction_offset_eV": "The film's conduction edge less the substrate's.", "work_of_separation_J_per_m2": "The energy to part the interface into two relaxed slabs, with the film still strained.", "shortest_distance_across_A": "The shortest distance between an atom of the substrate and one of the film.", "interface_dipole_eV": "How far joining raises the film's levels against the substrate's, from where a common vacuum level puts them."}, "search": ["the learned potential PET-MAD, with D3's dispersion, relaxed 32 placings of 2 pairs of endings, and has a work of separation of 0.93 J/m² for this one", "Cu₂S ends, before relaxing and in one cell of its face, in Cu, CuS at 0.7 Å, Cu at 2.0 Å, Cu₂S₂ at 2.6 Å (the cut goes through a plane of Cu₂S₂, and leaves it partly filled, with CuS)", "AlInP₂ ends, before relaxing and in one cell of its face, in AlP, InP at 2.0 Å", "AlInP₂'s indices are on its ordered cell's axes, and its (100) is the (110) face of its parent zincblende"], "other_endings": ["in the same DFT with AlInP₂ ending in InP, AlP at 2.0 Å, which ranks 0.21 J/m² behind: valence offset −0.49 eV, conduction offset +0.38 eV, dipole −0.76 eV and work of separation 0.67 J/m², with a bare ionisation energy of 5.72 eV for AlInP₂ and P–Cu nearest across (its joined cell's furthest atom, of Cu, moved 1.09 Å; less sure, for a rearranged bare slab)"], "bonding": "shortest distance across 2.29 Å (P–Cu, the film's atom first); contacts within 1.17 times their covalent radii and 0.7 Å of both atoms' shortest: P–Cu 4.5 per nm² at 2.29–2.30 Å, Al–S 2.3 per nm² at 2.33 Å, Al–Cu 2.3 per nm² at 2.84 Å", "structure": {"cell_A": [[3.968, 0.0, 0.0], [0.0, 11.116, 0.0], [0.0, 0.0, 57.6]], "symbols": "Cu Cu S Cu S Cu Cu S Cu Cu S Cu Cu S Cu Cu S Cu Cu S Cu Cu S Cu Cu S Cu Cu S Cu Cu S Cu Cu S Cu Cu S Cu Cu S Cu Cu S Cu Cu S Cu Cu S Cu Cu S Cu Cu S Cu Cu S Cu Cu S Cu Cu S Cu Cu S Cu S Cu Cu In P Al P In P Al P In P Al P In P Al P In P Al P In P Al P In P Al P In P Al P In P Al P In P Al P", "substrate_atoms": 72, "positions_from_the_learned_potential_A": [[1.09, 4.65, 7.37], [2.47, 6.88, 7.69], [3.11, 5.2, 6.55], [3.04, 4.66, 8.83], [1.76, 8.56, 8.84], [0.51, 6.67, 9.36], [3.61, 1.92, 9.49], [1.67, 2.6, 8.73], [3.75, 9.27, 9.66], [1.05, 4.15, 10.19], [3.87, 0.06, 10.87], [1.54, 1.72, 11.04], [2.3, 7.59, 10.85], [3.49, 5.53, 11.07], [1.88, 10.22, 11.61], [0.03, 3.75, 12.47], [1.97, 8.34, 12.94], [0.65, 6.48, 12.94], [3.32, 0.92, 12.95], [1.99, 2.78, 12.96], [0.01, 9.26, 13.6], [1.99, 4.64, 14.28], [0.01, 0.0, 14.92], [1.33, 1.86, 14.92], [2.64, 7.42, 14.94], [3.96, 5.56, 14.94], [1.98, 10.19, 15.58], [3.96, 3.7, 16.26], [1.97, 8.34, 16.9], [0.65, 6.48, 16.91], [3.32, 0.92, 16.92], [1.99, 2.78, 16.92], [0.01, 9.26, 17.57], [1.99, 4.64, 18.25], [0.01, 0.0, 18.89], [1.33, 1.86, 18.89], [2.64, 7.42, 18.9], [3.96, 5.56, 18.91], [1.98, 10.19, 19.55], [3.96, 3.7, 20.23], [1.97, 8.34, 20.87], [0.65, 6.48, 20.88], [3.32, 0.92, 20.89], [1.99, 2.78, 20.89], [0.01, 9.26, 21.53], [1.99, 4.64, 22.21], [0.01, 0.0, 22.86], [1.33, 1.86, 22.86], [2.64, 7.42, 22.87], [3.96, 5.56, 22.88], [1.98, 10.19, 23.52], [3.96, 3.7, 24.2], [1.97, 8.34, 24.84], [0.65, 6.48, 24.85], [3.32, 0.92, 24.86], [1.99, 2.78, 24.86], [3.92, 9.36, 25.37], [2.45, 4.75, 26.07], [0.29, 11.01, 26.87], [1.25, 1.98, 26.82], [2.85, 7.32, 26.64], [0.44, 5.55, 26.95], [1.91, 9.66, 27.61], [3.85, 3.72, 28.15], [2.76, 8.06, 28.97], [0.81, 7.34, 28.29], [3.13, 1.21, 28.21], [1.93, 2.92, 28.88], [3.82, 10.14, 29.15], [0.48, 0.23, 30.92], [2.42, 1.53, 30.71], [1.78, 9.38, 30.52], [2.42, 6.82, 50.47], [0.44, 11.05, 51.05], [0.44, 10.0, 48.93], [2.43, 8.72, 48.86], [2.42, 7.22, 46.81], [0.44, 0.12, 46.86], [0.44, 10.02, 44.82], [2.42, 8.75, 44.82], [2.42, 7.25, 42.8], [0.44, 0.14, 42.8], [0.44, 10.02, 40.77], [2.42, 8.75, 40.77], [2.42, 7.25, 38.74], [0.44, 0.14, 38.74], [0.45, 10.0, 36.73], [2.43, 8.71, 36.67], [2.4, 7.25, 34.57], [0.44, 0.2, 34.77], [0.41, 10.0, 32.82], [2.4, 8.76, 32.61], [2.42, 1.27, 50.47], [0.44, 5.49, 51.05], [0.44, 4.44, 48.93], [2.43, 3.16, 48.86], [2.42, 1.67, 46.81], [0.44, 5.68, 46.86], [0.44, 4.47, 44.82], [2.42, 3.19, 44.82], [2.42, 1.69, 42.8], [0.44, 5.7, 42.8], [0.44, 4.47, 40.77], [2.42, 3.19, 40.77], [2.42, 1.69, 38.74], [0.44, 5.7, 38.74], [0.43, 4.45, 36.76], [2.42, 3.19, 36.71], [2.43, 1.7, 34.66], [0.43, 5.69, 34.73], [0.48, 4.06, 33.1], [2.47, 3.04, 32.43]], "relaxed_positions_A": [[1.09, 4.65, 7.37], [2.47, 6.88, 7.69], [3.11, 5.2, 6.55], [3.04, 4.66, 8.83], [1.76, 8.56, 8.84], [0.51, 6.67, 9.36], [3.61, 1.92, 9.49], [1.67, 2.6, 8.73], [3.75, 9.27, 9.66], [1.05, 4.15, 10.19], [3.87, 0.06, 10.87], [1.54, 1.72, 11.04], [2.3, 7.59, 10.85], [3.49, 5.53, 11.07], [1.88, 10.22, 11.61], [0.03, 3.75, 12.47], [1.97, 8.34, 12.94], [0.65, 6.48, 12.94], [3.32, 0.92, 12.95], [1.99, 2.78, 12.96], [0.01, 9.26, 13.6], [1.99, 4.64, 14.28], [0.01, 0.0, 14.92], [1.33, 1.86, 14.92], [2.64, 7.42, 14.94], [3.96, 5.56, 14.94], [1.98, 10.19, 15.58], [3.96, 3.7, 16.26], [1.97, 8.34, 16.9], [0.65, 6.48, 16.91], [3.32, 0.92, 16.92], [1.99, 2.78, 16.92], [0.01, 9.26, 17.57], [1.99, 4.64, 18.25], [0.01, 0.0, 18.89], [1.33, 1.86, 18.89], [2.64, 7.42, 18.9], [3.96, 5.56, 18.91], [1.98, 10.19, 19.55], [3.96, 3.7, 20.23], [1.97, 8.34, 20.87], [0.65, 6.48, 20.88], [3.32, 0.92, 20.89], [1.99, 2.78, 20.89], [0.01, 9.26, 21.53], [1.99, 4.64, 22.21], [0.01, 0.0, 22.86], [1.33, 1.86, 22.86], [2.64, 7.42, 22.87], [3.96, 5.56, 22.88], [1.98, 10.19, 23.52], [3.96, 3.7, 24.2], [1.97, 8.34, 24.84], [0.65, 6.48, 24.85], [3.32, 0.92, 24.86], [1.99, 2.78, 24.86], [3.92, 9.34, 25.4], [2.44, 4.73, 26.12], [0.3, 11.0, 26.89], [1.29, 1.95, 26.83], [2.85, 7.36, 26.66], [0.44, 5.54, 26.93], [1.93, 9.68, 27.7], [3.87, 3.69, 28.13], [2.79, 8.02, 28.99], [0.83, 7.35, 28.27], [3.14, 1.17, 28.27], [1.94, 2.9, 28.89], [3.85, 10.13, 29.2], [0.5, 0.22, 30.97], [2.47, 1.49, 30.75], [1.81, 9.38, 30.51], [2.41, 6.85, 50.53], [0.43, 11.08, 51.11], [0.43, 10.03, 48.98], [2.42, 8.75, 48.92], [2.41, 7.25, 46.87], [0.43, 0.15, 46.92], [0.43, 10.05, 44.88], [2.41, 8.78, 44.88], [2.41, 7.28, 42.85], [0.43, 0.17, 42.85], [0.43, 10.05, 40.83], [2.41, 8.78, 40.83], [2.41, 7.28, 38.8], [0.43, 0.17, 38.8], [0.43, 10.03, 36.78], [2.42, 8.72, 36.72], [2.39, 7.26, 34.61], [0.42, 0.24, 34.82], [0.39, 10.02, 32.88], [2.38, 8.77, 32.64], [2.41, 1.3, 50.53], [0.43, 5.52, 51.11], [0.43, 4.47, 48.98], [2.42, 3.19, 48.92], [2.41, 1.7, 46.87], [0.43, 5.71, 46.92], [0.43, 4.49, 44.88], [2.41, 3.22, 44.88], [2.41, 1.72, 42.85], [0.43, 5.73, 42.85], [0.43, 4.49, 40.83], [2.41, 3.22, 40.83], [2.41, 1.72, 38.8], [0.43, 5.73, 38.8], [0.42, 4.48, 36.81], [2.41, 3.21, 36.76], [2.41, 1.75, 34.69], [0.42, 5.7, 34.77], [0.48, 4.1, 33.1], [2.47, 3.06, 32.43]], "largest_force_eV_per_A": 0.015}, "notes_on_the_results": {"warnings": ["Cu₂S's bare levels, and so the dipole, are those of its partly filled plane, and may be far from a real surface's. So may the line-up, where the crystals hardly bond.", "The joined cell has rearranged, moving an atom of Cu in Cu₂S by 1.3 Å, and another search could end elsewhere.", "Alone, the slab of Cu₂S has rearranged, moving an atom of Cu by 1.7 Å. Its bare levels are that slab's, and the work is measured against it."]}, "run_times": ["structure search with the learned potential PET-MAD and D3 (112 atoms): 444 s on 16 vCPUs (AMD EPYC).", "r²SCAN+rVV10 potentials and edges of a bulk crystal in our DFT code, 2 runs (4 to 12 atoms): 5 to 11 s each on 16 vCPUs (AMD EPYC, Intel Xeon).", "HSE06 band edges of a bulk crystal in our DFT code, 2 runs (4 to 12 atoms): 7 to 13 s each on 16 vCPUs (AMD EPYC).", "r²SCAN+rVV10 relaxation of a slab in our DFT code, 5 runs (40 to 112 atoms): 28 to 364 s each on 16 vCPUs (AMD EPYC, Intel Xeon).", "r²SCAN+rVV10 single point of a slab in our DFT code, 5 runs (40 to 112 atoms): 11 to 295 s each on 16 vCPUs (AMD EPYC)."]}